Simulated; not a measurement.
{"property": "how strain changes a point defect's energies", "host": "zinc-blende BN", "formula": "BN", "defect": "S on a site of N paired with Si on a site of B", "symbol": "S_N–Si_B", "method": "Plane-wave PAW DFT, in a supercell of 256 sites with one k-point away from Γ, Gaussian smearing of 0.01 eV and no symmetry, at 0 K and without vibrations, dispersion or spin–orbit coupling. Each charge starts from its own lowest site, structure and spin, which a search of many sites, rebonded shapes and random moves had found in r²SCAN and HSE06, without strain and with an older build. HSE06 relaxed the atoms to 0.005 eV/Å without strain, and to 0.01 at each strain of the series. DD-r²SCAN and r²SCAN each moved the atoms again, without strain. Each method has its own lattice and elastic constants, and its cutoff's middle is 510 eV in HSE06, 570 eV in DD-r²SCAN and 570 eV in r²SCAN. DD-r²SCAN is a dielectric-dependent global hybrid on r²SCAN, whose 22.4% of exact exchange is the inverse of r²SCAN's optical permittivity. G₀W₀ gives only the slope of the host's gap, on r²SCAN's orbitals and lattice and among 6×6×6 k-points. Each relaxed cell was searched for lower electronic states, with an open shell's net spin held. A strained one starts from the unstrained structure and magnetic order, so another form may come lower under strain. Dipoles come from the stress less the perfect supercell's, averaged over the defect's own symmetry. Charged formation energies have Kumagai and Oba's correction, with r²SCAN's static permittivity and its slope in the strain. Their dipoles take the band edge's own slope, in place of the program's estimated offset.", "known_error": "Against measurements, and as a share of their mean size, HSE06 missed the volumes of 12 dopants in Si, Ge, GaAs and diamond by 20% on average, the pressure shifts of 16 levels in Si, Ge, GaAs and InP by 19%, and the traceless dipoles of 6 defects in Si and diamond by 26%, with every clear sign right. Most of those levels' shifts are largely the band's own. No other host was checked, and so no oxide or nitride.", "definitions": "Strain and stress are positive in tension. The conventional cell's a lies along x and its b in the plane of x and y, and tensors are listed as xx, yy, zz, yz, xz and xy. The elastic dipole is minus the formation energy's slope in the strain, with the atoms' chemical potentials fixed. The relaxation volume is that energy's slope in the pressure, where 1 Å³ is 6.24 meV/GPa. It's the crystal's change of volume at a fixed number of sites. An atom's listed neighbours are only its nearest, and may leave out bonds that are over about a tenth longer. A charged defect's values depend on where its electrons go, and have the Fermi level tied to the valence band's top unless they name the conduction band. Where a strain splits either edge, dipoles and slopes take its mean, while the series takes the highest valence state and the lowest conduction one. Under biaxial strain the crystal is a film on the named plane with a free face, and under uniaxial stress a bar along the named direction with free sides, both by linear elasticity. Slopes are for the printed orientation under each equivalent plane or direction. The series takes at each sign the one that lowers the energy most, as if the defect could turn. Each charge is oriented and turned by itself, so the difference of two charges' printed slopes needn't be a level's.", "notes": ["At the charge +2: In the search this pair lay above its separated parts at every Fermi level, so it isn't bound, and would last only while they can't move.", "At the charge +1: In the search this pair lay above its separated parts at every Fermi level, so it isn't bound, and would last only while they can't move."], "host_crystal": {"space_group": "F-43m", "a_b_c_Å": {"HSE06": [3.596, 3.596, 3.596], "DD-r²SCAN": [3.592, 3.592, 3.592], "r²SCAN": [3.61, 3.61, 3.61]}, "volume_per_atom_Å3": {"HSE06": 5.81, "DD-r²SCAN": 5.79, "r²SCAN": 5.88}, "bulk_modulus_GPa": {"HSE06": 404, "DD-r²SCAN": 411, "r²SCAN": 390}, "elastic_constants_in_HSE06_GPa": {"C11": 841, "C12": 186, "C44": 482}, "band_gap_eV": {"HSE06": 5.8, "DD-r²SCAN": 6.7, "r²SCAN": 5.0}, "gap_under_pressure_meV_per_GPa": {"HSE06": 3.3, "DD-r²SCAN": 3.8, "r²SCAN": 3.3, "G₀W₀": 5.0}, "dipole_to_add_per_unit_charge_for_the_conduction_band_in_HSE06_eV": [1.3, 1.3, 1.3, 0.0, 0.0, 0.0]}, "states": [{"charge": 2, "net_spin_μB": 0, "structure_in_HSE06": {"point_group_within_0.04_Å": "3m", "in_words": "One Si has 3 N at 1.65 Å and 1 S at 1.97 Å, and lies 0.29 Å from a site of B, which in the perfect crystal has 4 neighbours at a mean 1.56 Å. One S has 3 B at 1.78 Å and 1 Si at 1.97 Å, and lies on a site of N, which in the perfect crystal has 4 neighbours at a mean 1.56 Å.", "nearest_atoms_Å": ["Si 0.57 0.57 0.57", "S -0.57 -0.57 -0.57", "N 1.41 1.41 -0.59", "N 1.41 -0.59 1.41", "N -0.59 1.41 1.41", "B -1.55 0.55 -1.55", "B -1.55 -1.55 0.55", "B 0.55 -1.55 -1.55"]}, "Bader_charges_and_volumes_in_HSE06": "Si +3.16 e and 2.7 Å³; S -1.50 e and 13.8 Å³; the perfect host's B +2.24 e and 1.5 Å³; the perfect host's N -2.24 e and 10.1 Å³", "elastic_dipole_eV": {"HSE06": [41.9, 41.9, 41.9, -1.6, -1.6, -1.6], "DD-r²SCAN": [42.7, 42.7, 42.7, -1.5, -1.5, -1.5], "r²SCAN": [41.6, 41.6, 41.6, -1.4, -1.4, -1.4]}, "relaxation_volume_Å3": {"HSE06": 16.6, "DD-r²SCAN": 16.6, "r²SCAN": 17.1}, "relaxation_volume_with_the_Fermi_level_at_the_conduction_band_Å3": {"HSE06": 17.7, "DD-r²SCAN": 17.9, "r²SCAN": 18.1}, "slopes_of_the_formation_energy": {"meV_per_%_of_biaxial_strain": {"(0 0 1), (0 1 0), (1 0 0)": {"HSE06": -653, "DD-r²SCAN": -669, "r²SCAN": -656}}, "meV_per_%_of_strain_under_uniaxial_stress": {"[1 1 0], [0 1 1], [1 0 1]": {"HSE06": -314, "DD-r²SCAN": -322, "r²SCAN": -315}, "[1 -1 0], [1 0 -1], [0 1 -1]": {"HSE06": -345, "DD-r²SCAN": -353, "r²SCAN": -344}}}}, {"charge": 1, "net_spin_μB": 1, "structure_in_HSE06": {"point_group_within_0.04_Å": "3m", "in_words": "One Si has 3 N at 1.68 Å and 1 S at 2.05 Å, and lies 0.48 Å from a site of B, which in the perfect crystal has 4 neighbours at a mean 1.56 Å. One S has 3 B at 1.78 Å and 1 Si at 2.05 Å, and lies on a site of N, which in the perfect crystal has 4 neighbours at a mean 1.56 Å. The largest moments, in μB, are 0.27 on Si.", "nearest_atoms_Å": ["Si 0.59 0.59 0.59", "S -0.59 -0.59 -0.59", "N 1.32 1.32 -0.73", "N 1.32 -0.73 1.32", "N -0.73 1.32 1.32", "B -1.61 0.46 -1.61", "B -1.61 -1.61 0.46", "B 0.46 -1.61 -1.61"]}, "Bader_charges_and_volumes_in_HSE06": "Si +2.73 e and 3.7 Å³; S -1.48 e and 14.0 Å³", "elastic_dipole_eV": {"HSE06": [42.4, 42.4, 42.4, -3.0, -3.0, -3.0], "DD-r²SCAN": [43.1, 43.1, 43.1, -2.9, -2.9, -2.9], "r²SCAN": [41.8, 41.8, 41.8, -2.8, -2.8, -2.8]}, "relaxation_volume_Å3": {"HSE06": 16.8, "DD-r²SCAN": 16.8, "r²SCAN": 17.2}, "relaxation_volume_with_the_Fermi_level_at_the_conduction_band_Å3": {"HSE06": 17.3, "DD-r²SCAN": 17.4, "r²SCAN": 17.7}, "slopes_of_the_formation_energy": {"meV_per_%_of_biaxial_strain": {"(0 0 1), (0 1 0), (1 0 0)": {"HSE06": -661, "DD-r²SCAN": -677, "r²SCAN": -660}}, "meV_per_%_of_strain_under_uniaxial_stress": {"[1 1 0], [0 1 1], [1 0 1]": {"HSE06": -304, "DD-r²SCAN": -312, "r²SCAN": -304}, "[1 -1 0], [1 0 -1], [0 1 -1]": {"HSE06": -363, "DD-r²SCAN": -371, "r²SCAN": -360}}}}, {"charge": 0, "net_spin_μB": 0, "structure_in_HSE06": {"point_group_within_0.04_Å": "m", "in_words": "One S has 3 B at 1.77 to 1.79 Å and 1 Si at 2.13 Å, and lies on a site of N, which in the perfect crystal has 4 neighbours at a mean 1.56 Å. One Si has 3 N at 1.64 to 1.74 Å, 1 B at 1.92 Å and 1 S at 2.13 Å, and lies 0.63 Å from a site of B, which in the perfect crystal has 4 neighbours at a mean 1.56 Å. The host's other largest moves are N by 0.51 Å and B by 0.31 Å.", "nearest_atoms_Å": ["Si -0.66 0.52 -0.66", "S 0.66 -0.52 0.66", "N -1.05 -1.02 -1.05", "N 0.74 1.37 -1.24", "N -1.24 1.37 0.74", "B 1.69 0.48 1.69", "B -0.35 -1.57 1.70", "B 1.70 -1.57 -0.35", "B -2.01 0.68 -2.01"]}, "Bader_charges_and_volumes_in_HSE06": "S -1.46 e and 13.9 Å³; Si +2.99 e and 3.0 Å³", "elastic_dipole_eV": {"HSE06": [41.8, 59.0, 41.8, -8.8, -5.9, -8.8], "DD-r²SCAN": [42.8, 60.4, 42.8, -8.9, -5.9, -8.9], "r²SCAN": [41.5, 58.0, 41.5, -7.9, -5.5, -7.9]}, "relaxation_volume_Å3": {"HSE06": 18.8, "DD-r²SCAN": 19.0, "r²SCAN": 19.3}, "slopes_of_the_formation_energy": {"meV_per_%_of_biaxial_strain": {"(0 0 1), (1 0 0)": {"HSE06": -823, "DD-r²SCAN": -847, "r²SCAN": -819}, "(0 1 0)": {"HSE06": -576, "DD-r²SCAN": -595, "r²SCAN": -584}}, "meV_per_%_of_strain_under_uniaxial_stress": {"[1 1 0], [0 1 1]": {"HSE06": -329, "DD-r²SCAN": -339, "r²SCAN": -334}, "[1 -1 0], [0 1 -1]": {"HSE06": -502, "DD-r²SCAN": -516, "r²SCAN": -490}, "[1 0 -1]": {"HSE06": -349, "DD-r²SCAN": -358, "r²SCAN": -349}, "[1 0 1]": {"HSE06": -232, "DD-r²SCAN": -242, "r²SCAN": -239}}}}], "levels": [{"transition": "(+2/+1)", "above_the_valence_band_eV": {"HSE06": 4.27, "DD-r²SCAN": 4.69, "r²SCAN": 3.57}, "growth_of_its_distance_from_the_valence_band_meV_per_GPa": {"HSE06": 1, "DD-r²SCAN": 1, "r²SCAN": 1}, "growth_of_its_distance_from_the_conduction_band_meV_per_GPa": {"HSE06": 2, "DD-r²SCAN": 3, "r²SCAN": 3}}, {"transition": "(+1/0)", "above_the_valence_band_eV": {"HSE06": 4.72, "DD-r²SCAN": 5.27, "r²SCAN": 4.15}, "growth_of_its_distance_from_the_valence_band_meV_per_GPa": {"HSE06": 13, "DD-r²SCAN": 13, "r²SCAN": 13}, "growth_of_its_distance_from_the_conduction_band_meV_per_GPa": {"HSE06": -9, "DD-r²SCAN": -10, "r²SCAN": -10}}], "agreement_of_the_methods": "Each of the defect's volumes and slopes has 3 methods. Of the 19 that aren't close to zero, they agree on every sign, and their range is a median 3% of the largest size. They agree on the order of the charges' volumes.", "series_in_HSE06": {"hydrostatic_pressure": {"volume_change_%": [-1.5, 0.0, 1.5], "pressure_GPa": [6.24, 0.0, -5.89], "band_gap_eV": [5.824, 5.805, 5.784], "charge_+2": {"change_in_formation_energy_meV": [635, 0, -619], "the_same_at_the_conduction_band_meV": [674, 0, -660], "mean_distance_from_Si_to_its_3_nearest_N_Å": [1.647, 1.653, 1.659], "mean_distance_from_S_to_its_3_nearest_B_Å": [1.774, 1.782, 1.791]}, "charge_+1": {"change_in_formation_energy_meV": [644, 0, -627], "the_same_at_the_conduction_band_meV": [663, 0, -648], "mean_distance_from_Si_to_its_3_nearest_N_Å": [1.671, 1.678, 1.685], "mean_distance_from_S_to_its_3_nearest_B_Å": [1.776, 1.785, 1.793]}, "charge_0": {"change_in_formation_energy_meV": [721, 0, -705], "mean_distance_from_S_to_its_3_nearest_B_Å": [1.777, 1.785, 1.793], "mean_distance_from_Si_to_its_3_nearest_N_Å": [1.696, 1.703, 1.71]}, "(+2/+1)_above_the_valence_band_eV": [4.279, 4.271, 4.263], "(+1/0)_above_the_valence_band_eV": [4.799, 4.721, 4.643]}, "biaxial_strain_on_(0 0 1)_unless_another_is_named": {"strain_%": [-2.0, -1.0, 0.0, 1.0, 2.0], "stress_GPa": [-20.32, -9.8, 0.0, 9.12, 17.6], "volume_change_per_unit_strain": 1.56, "band_gap_eV": [5.566, 5.687, 5.805, 5.522, 5.257], "rise_of_the_valence_top_beyond_its_mean_slope_meV": [110, 52, 0, 95, 186], "what_spin–orbit_coupling_would_add_to_that_rise_meV": [-1, -1, 0, -8, -7], "charge_+2": {"change_in_formation_energy_meV": [1540, 760, 0, -457, -916], "the_same_at_the_conduction_band_meV": [1062, 525, 0, -1022, -2011], "mean_distance_from_Si_to_its_3_nearest_N_Å": [1.641, 1.647, 1.653, 1.659, 1.666], "mean_distance_from_S_to_its_3_nearest_B_Å": [1.765, 1.773, 1.782, 1.792, 1.801]}, "charge_+1": {"change_in_formation_energy_meV": [1446, 716, 0, -561, -1118], "the_same_at_the_conduction_band_meV": [1208, 598, 0, -843, -1665], "mean_distance_from_Si_to_its_3_nearest_N_Å": [1.664, 1.671, 1.678, 1.685, 1.692], "mean_distance_from_S_to_its_3_nearest_B_Å": [1.767, 1.776, 1.785, 1.794, 1.803]}, "charge_0": {"plane": ["(0 1 0)", "(0 1 0)", null, "(0 0 1)", "(0 0 1)"], "change_in_formation_energy_meV": [1159, 578, 0, -816, -1616], "mean_distance_from_S_to_its_3_nearest_B_Å": [1.768, 1.776, 1.785, 1.794, 1.802], "mean_distance_from_Si_to_its_3_nearest_N_Å": [1.691, 1.697, 1.703, 1.711, 1.72]}, "(+2/+1)_above_the_valence_band_eV": [4.177, 4.227, 4.271, 4.168, 4.069], "(+1/0)_above_the_valence_band_eV": [4.435, 4.583, 4.721, 4.466, 4.223]}, "uniaxial_stress_along_[1 1 0]_unless_another_is_named": {"strain_%": [-1.0, 0.0, 1.0], "stress_GPa": [-9.84, 0.0, 9.25], "volume_change_per_unit_strain": 0.79, "band_gap_eV": [5.718, 5.805, 5.655], "rise_of_the_valence_top_beyond_its_mean_slope_meV": [53, 0, 47], "what_spin–orbit_coupling_would_add_to_that_rise_meV": [-7, 0, -7], "charge_+2": {"direction": ["[1 1 0]", null, "[1 -1 0]"], "change_in_formation_energy_meV": [422, 0, -248], "the_same_at_the_conduction_band_meV": [248, 0, -547], "mean_distance_from_Si_to_its_3_nearest_N_Å": [1.652, 1.653, 1.658], "mean_distance_from_S_to_its_3_nearest_B_Å": [1.78, 1.782, 1.789]}, "charge_+1": {"direction": ["[1 1 0]", null, "[1 -1 0]"], "change_in_formation_energy_meV": [357, 0, -314], "the_same_at_the_conduction_band_meV": [270, 0, -463], "mean_distance_from_Si_to_its_3_nearest_N_Å": [1.677, 1.678, 1.684], "mean_distance_from_S_to_its_3_nearest_B_Å": [1.782, 1.785, 1.791]}, "charge_0": {"direction": ["[1 0 1]", null, "[1 -1 0]"], "change_in_formation_energy_meV": [231, 0, -506], "mean_distance_from_S_to_its_3_nearest_B_Å": [1.782, 1.785, 1.788], "mean_distance_from_Si_to_its_3_nearest_N_Å": [1.703, 1.703, 1.705]}, "(+2/+1)_above_the_valence_band_eV": [4.206, 4.271, 4.205], "(+1/0)_above_the_valence_band_eV": [4.596, 4.721, 4.529]}}, "run_times": ["HSE06 relaxation and search for lower states of the perfect supercell, in the DFT code (256 atoms): 29 s on one H200.", "HSE06 relaxation and search for lower states, in the DFT code, 3 runs (256 atoms): 37 to 49 s each on one H100.", "HSE06 relaxations and searches for lower states under strain of the perfect supercell, in the DFT code, 2 runs (256 atoms): 44 to 54 s each on one H100.", "HSE06 relaxations and searches for lower states under strain of the perfect supercell, in the DFT code, 4 runs (256 atoms): 42 to 103 s each on one H200.", "HSE06 relaxations and searches for lower states under strain, in the DFT code, 3 runs (256 atoms): 177 to 221 s each on one H100.", "DD-r²SCAN relaxation and search for lower states of the perfect supercell, in the DFT code (256 atoms): 29 s on one H200.", "DD-r²SCAN relaxation and search for lower states, in the DFT code, 3 runs (256 atoms): 35 to 52 s each on one H100.", "r²SCAN relaxation and search for lower states of the perfect supercell, in the DFT code (256 atoms): 100 s on 8 vCPUs (AMD EPYC).", "r²SCAN relaxation and search for lower states, in the DFT code, 3 runs (256 atoms): 132 to 289 s each on 8 vCPUs (AMD EPYC 9755)."]}